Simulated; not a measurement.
{"series": "Competing phases: a (100) superlattice of rutile TiO₂ and another oxide, with 3 and 1 planes of cations in turn, stress-free", "what_changes": "that oxide", "about": "These values are gathered from the members' own records, and the series may have further members that aren't given here. A pair of members is compared in the methods that have both. The methods disagree on it if two put it in opposite orders, each by more than any stated margin, and it's otherwise too close to tell if one is within that margin. Signs are counted likewise. A percentage is null where the mean size is within the margin. Agreement between methods doesn't show that they're right.", "quantities": [{"quantity": "its energy over the compounds into which it could split, in meV per formula unit", "methods_and_checks": ["DFT in VASP at 0 K, in small ordered cells, from structures that the learned potential PET-MAD proposed. Each functional has its own relaxations, but for HSE06, which is on the r²SCAN+rVV10 structures. For such cells it has no check against measurements."], "members": [{"member": "GeO₂", "r²SCAN+rVV10": 11.3, "PBEsol": 2.9, "LDA": 4.1, "HSE06": 14.4}, {"member": "SnO₂", "r²SCAN+rVV10": 47.7, "PBEsol": 49.1, "LDA": 52.9, "HSE06": 47.3}], "agreement": {"margin": 1.5, "all methods": {"on_each_member's_sign": {"agree": 2, "disagree": 0}, "on_each_pair's_order": {"agree": 1, "disagree": 0}}, "PBEsol against r²SCAN+rVV10": {"on_each_member's_sign": {"agree": 2, "disagree": 0}, "on_each_pair's_order": {"agree": 1, "disagree": 0}, "mean_difference": -3.5, "mean_absolute_difference_as_percent_of_the_mean_size": 16.6, "mean_absolute_difference_in_changes_between_members_as_percent_of_their_mean_size": 26.9}, "LDA against r²SCAN+rVV10": {"on_each_member's_sign": {"agree": 2, "disagree": 0}, "on_each_pair's_order": {"agree": 1, "disagree": 0}, "mean_difference": -1.0, "mean_absolute_difference_as_percent_of_the_mean_size": 21.0, "mean_absolute_difference_in_changes_between_members_as_percent_of_their_mean_size": 34.1}, "HSE06 against r²SCAN+rVV10": {"on_each_member's_sign": {"agree": 2, "disagree": 0}, "on_each_pair's_order": {"agree": 1, "disagree": 0}, "mean_difference": 1.35, "mean_absolute_difference_as_percent_of_the_mean_size": 5.9, "mean_absolute_difference_in_changes_between_members_as_percent_of_their_mean_size": 9.6}}}]}